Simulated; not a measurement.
{"formula": "CaY3Ag4", "space_group": "P4/mmm", "property": "plasma frequency and Fermi velocity", "method": {"name": "r²SCAN", "program": "The DFT code and BoltzTraP2 26.3.1", "known_error": "In our tests on 28 metals, its plasma frequencies missed the measured ones by 13% in the median and were mostly too high, most of all in the magnets Fe and FeSn, at 1.7 and 2.6 times the measured."}, "notes": ["BoltzTraP2 interpolated the bands from 693 irreducible k-points. The sums over the Fermi surface are at 300 K, without spin–orbit coupling. The plasma frequency is Drude's, unscreened. All electrons are taken to have one mean free path λ, which isn't calculated. Correlations that make electrons heavier are left out."], "caution": "The crystal's structure or ground state is in some doubt; see the notes after the results.", "structure": {"cell": {"a": 3.633, "c": 14.639}, "sites": [["Ca", "1a", 0, 0, 0], ["Y", "1b", 0, 0, 0.5], ["Y", "2g", 0, 0, 0.2525], ["Ag", "2h", 0.5, 0.5, 0.1355], ["Ag", "2h", 0.5, 0.5, 0.3761]], "relaxed_in": "r²SCAN", "starting_structure": "a guess, made by putting other elements into another crystal's structure, and relaxing or resizing it with learned potentials"}, "values": {"plasma_frequency_eV": 4.63, "rms_fermi_velocity_1e5_m_per_s": 5.74, "resistivity_times_mean_free_path_1e-16_ohm_m2": 13.7, "lowest_plasma_frequency_eV": 4.39, "highest_plasma_frequency_eV": 4.74, "resistivity_times_mean_free_path_along_best_axis_1e-16_ohm_m2": 12.9, "resistivity_times_mean_free_path_along_worst_axis_1e-16_ohm_m2": 15.4}, "ground_state": {"method": "r²SCAN", "program": "dft", "energy_above_hull_meV_per_atom": 7, "magnetic_order": "none"}, "notes_on_the_results": {"notes": ["The plasma frequency is 4.74 eV in the ab plane and 4.39 along c, with a root mean square of 4.63. On their own k-mesh, these sums have 0.60 states per eV and atom at the Fermi level.", "The resistivity times λ is 12.9 × 10⁻¹⁶ Ω m² in the ab plane and 15.4 along c, with a harmonic mean of 13.7.", "The remaining notes are on the crystal's structure and ground state.", "Learned potentials relaxed some other structures of this formula and put them higher, and DFT didn't calculate them, so one may still be lower."]}, "run_times": {"this_property": ["r²SCAN single point with band energies, 2 runs (8 atoms, 256 k-points): 18 s (bands at 56 k-points) and 25 s (bands at 112 k-points) on 4 vCPUs (AMD EPYC).", "r²SCAN single point with band energies, 5 runs (8 atoms, 256 k-points): from 10 s (bands at 275 k-points) to 16 s (bands at 693 k-points) on 16 vCPUs (AMD EPYC), summing to 67 s.", "BoltzTraP2, band interpolation and Boltzmann transport, 4 runs (8 atoms, 8 bands): from 7 s (56 irreducible k-points) to 13 s (693 irreducible k-points) on 4 vCPUs (AMD EPYC), summing to 38 s.", "Together these used 23 vCPU-minutes."]}}